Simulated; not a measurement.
{"material": "I4₁/amd GdVO₄(100) on Fdd2 Ba₃P₄(010)", "family": "junctions of semiconductors and insulators", "design": {"substrate": "Ba3P4", "film": "GdVO4", "fit": 1}, "method": "One abrupt interface between two stoichiometric slabs in vacuum, at 0 K, with the film strained to the substrate. Indices are on the axes of each space group's standard setting. Each crystal was relaxed beforehand in r²SCAN+rVV10 in VASP. The learned potential PET-MAD ranked its faces and endings, and with D3 chose the arrangement, and but for magnetic metals and some other magnets set the film's thinning and inner displacements and each slab's far face, which DFT holds as they are. r²SCAN+rVV10 in our DFT code (PAW, 480 eV, dipole correction) relaxed up to 6 Å on each side of the interface, and the same atoms of each slab alone, for up to three pairs of endings. The values are those of the pair with the highest work of separation less the cost of its two cuts, which is the potential's less what the bare slabs gain in DFT. Band edges are those of the unstrained bulk crystals in HSE06, plus any spin–orbit shift from r²SCAN in VASP, lined up by the atoms' potentials in each slab's middle, and followed to the interface along any field there.", "check_against_measurements": {"summary": "The valence offsets were compared with published measurements on 103 pairs, whatever face was measured, and the conduction offsets on 40, many of them derived from measured gaps. They were 0.91 and 0.93 eV off (root mean square). Half of the valence offsets were within 0.38 eV, but 19 missed by over 1 eV, and the worst by 3.9 eV. Sorted afterwards, those with a face that is said to be made neutral by a partly filled plane, or with a warning of a field, did no better than predicting no change, and those with a gap of over 6 eV were about 1.2 eV off. The work and the dipole are unchecked. About a fifth of the library was added after this comparison: most of its magnets, ordered alloys and semimetals, every crystal of over 24 atoms, and those with Pr, Nd or a noble gas.", "properties": {"valence offset": {"bar": "missed, with a mean error in a change of 0.92 eV, against a bar of 0.35 and 1.76 for predicting no change", "least_change_taken_as_resolved": "0.95 eV"}, "conduction offset": {"bar": "missed, with a mean error in a change of 0.70 eV, against a bar of 0.35 and 1.42 for predicting no change", "least_change_taken_as_resolved": "0.95 eV"}}}, "known_limit": "Where our DFT code holds a lanthanide's 4f shell in the core, it uses pslibrary's PAW files with an added f projector. That projector was set by agreement with VASP, so a repeat in VASP isn't wholly independent. Our DFT code often warns that a k-mesh, which is shifted off Γ, lacks the crystal's symmetry. For 107 bulk crystals with that warning, the HSE06 gaps were within 0.1 eV of VASP's. Its effect on the slabs is untested.", "warnings": ["The 4f electrons of Gd are held in the core, as for a trivalent atom, by pslibrary's PAW files with an added f projector that was set by agreement with VASP.", "Nothing tests how far the two crystals would react in time, or whether this interface could be grown. Other faces, endings or oxygen contents can give very different values."], "caution": "Some of these results are doubtful; see the notes after them.", "substrate": {"formula": "Ba3P4", "space_group": "Fdd2", "lattice_lengths_A": [14.824, 18.217, 6.184], "face": "(010)", "cells_in_the_ending": 1, "outer_planes_before_relaxing": "BaP, BaP₂ at 1.5 Å, BaP at 2.9 Å", "on_the_relaxed_bare_face": "each element's outermost atom lies at a depth of 0.0 Å for Ba and 0.1 Å for P", "hse06_gap_eV": 1.07, "r2scan_rvv10_gap_without_spin_orbit_coupling_eV": 0.64, "spin_orbit_coupling_included": true, "bare_ionisation_energy_eV": 3.36, "bare_electron_affinity_eV": 2.29}, "film": {"formula": "GdVO4", "space_group": "I4_1/amd", "lattice_lengths_A": [7.159, 7.159, 6.317], "face": "(100)", "cells_in_the_ending": 1, "outer_planes_before_relaxing": "O₂, Gd₂V₂O₄ at 1.3 Å, O₂ at 2.6 Å", "on_the_relaxed_bare_face": "each element's outermost atom lies at a depth of 0.0 Å for O, 1.2 Å for V and 1.3 Å for Gd", "note": "The lattice lengths are the unstrained crystal's, and the bare levels the strained film's.", "hse06_gap_eV": 4.46, "r2scan_rvv10_gap_without_spin_orbit_coupling_eV": 3.31, "spin_orbit_coupling_included": true, "bare_ionisation_energy_eV": 8.63, "bare_electron_affinity_eV": 4.17}, "fit": "2 cells of GdVO₄(100) on 2 of Ba₃P₄(010), with [001] along [001], in 91.7 Å² and 214 atoms; the film is strained by +3.5% and −2.1% in the plane and +0.3% along its normal", "values": {"valence_offset_eV": -3.94, "conduction_offset_eV": -0.55, "work_of_separation_J_per_m2": 0.75, "shortest_distance_across_A": 2.66, "interface_dipole_eV": 1.33, "alignment": "staggered (type II), with the lower conduction edge in GdVO₄ and the higher valence edge in Ba₃P₄"}, "standard_errors": {"valence_offset_eV": 0.2, "conduction_offset_eV": 0.2, "interface_dipole_eV": 0.2}, "definitions": {"valence_offset_eV": "The film's valence edge less the substrate's.", "conduction_offset_eV": "The film's conduction edge less the substrate's.", "work_of_separation_J_per_m2": "The energy to part the interface into two relaxed slabs, with the film still strained.", "shortest_distance_across_A": "The shortest distance between an atom of the substrate and one of the film.", "interface_dipole_eV": "How far joining raises the film's levels against the substrate's, from where a common vacuum level puts them.", "standard_errors": "Rough allowances for tied endings, a field in a slab, charge in r²SCAN's bands or a semimetal's gap on the k-mesh. They aren't statistical, and leave out the method's own error."}, "search": ["the learned potential PET-MAD, with D3's dispersion, relaxed 32 placings, and has a work of separation of 0.90 J/m² for this one", "Ba₃P₄ ends, before relaxing and in one cell of its face, in BaP, BaP₂ at 1.5 Å, BaP at 2.9 Å", "GdVO₄ ends, before relaxing and in one cell of its face, in O₂, Gd₂V₂O₄ at 1.3 Å, O₂ at 2.6 Å", "the potential has no spin, and was given Y in place of Gd"], "other_endings": [], "bonding": "shortest distance across 2.66 Å (O–Ba, the film's atom first); contacts within 1.17 times their covalent radii and 0.7 Å of both atoms' shortest: O–Ba 8.7 per nm² at 2.66–2.91 Å, Gd–P 2.2 per nm² at 3.08–3.24 Å", "structure": {"cell_A": [[6.184, 0.0, 0.0], [0.0, 14.824, 0.0], [0.0, 0.0, 57.6]], "symbols": "Ba P P Ba P P Ba Ba P P Ba P P Ba Ba P P Ba P P Ba Ba P P Ba P P Ba Ba P P Ba P P Ba Ba P P Ba P P Ba Ba P P Ba P P Ba Ba P P Ba P P Ba Ba P P Ba P P Ba Ba P P Ba P P Ba O O Gd Gd V V O O O O O O O O Gd Gd V V O O O O O O O O Gd Gd V V O O O O O O O O Gd Gd V V O O O O O O O O Gd Gd V V O O O O O O O O Gd Gd V V O O O O O O O O Gd Gd V V O O O O O O O O Gd Gd V V O O O O O O O O Gd Gd V V O O O O O O O O Gd Gd V V O O O O O O O O Gd Gd V V O O O O O O O O Gd Gd V V O O O O O O", "substrate_atoms": 70, "positions_from_the_learned_potential_A": [[1.75, 3.88, 7.23], [4.83, 5.07, 7.3], [6.15, 6.25, 8.63], [0.04, 14.69, 8.86], [3.07, 1.13, 8.58], [1.71, 2.29, 9.97], [4.76, 3.57, 10.18], [0.05, 7.35, 11.73], [3.23, 5.96, 11.83], [4.6, 4.86, 13.18], [1.55, 3.71, 13.24], [4.6, 2.55, 13.3], [3.22, 1.43, 14.63], [0.05, 0.08, 14.72], [4.69, 3.78, 16.32], [1.68, 5.14, 16.4], [3.05, 6.26, 17.74], [3.1, 0.0, 17.79], [6.15, 1.15, 17.85], [4.77, 2.27, 19.19], [1.6, 3.63, 19.27], [3.15, 7.33, 20.87], [0.13, 5.98, 20.95], [1.51, 4.86, 22.29], [4.64, 3.71, 22.35], [1.51, 2.55, 22.4], [0.18, 1.44, 23.76], [3.19, 0.03, 23.98], [1.71, 3.68, 25.46], [4.75, 5.05, 25.39], [6.03, 6.26, 26.71], [0.3, 14.72, 27.91], [3.43, 1.06, 26.94], [2.44, 2.31, 28.42], [5.36, 3.63, 28.35], [4.85, 11.29, 7.23], [1.73, 12.48, 7.3], [3.05, 13.66, 8.63], [3.13, 7.27, 8.86], [6.16, 8.54, 8.58], [4.8, 9.7, 9.97], [1.67, 10.98, 10.18], [3.15, 14.76, 11.73], [0.14, 13.37, 11.83], [1.51, 12.27, 13.18], [4.64, 11.12, 13.24], [1.51, 9.96, 13.3], [0.13, 8.85, 14.63], [3.15, 7.49, 14.72], [1.6, 11.2, 16.32], [4.77, 12.55, 16.4], [6.15, 13.67, 17.74], [0.0, 7.41, 17.79], [3.05, 8.57, 17.85], [1.68, 9.68, 19.19], [4.69, 11.04, 19.27], [0.05, 14.75, 20.87], [3.22, 13.39, 20.95], [4.6, 12.27, 22.29], [1.55, 11.12, 22.35], [4.6, 9.96, 22.4], [3.19, 8.87, 23.7], [0.0, 7.5, 23.77], [4.68, 11.27, 25.46], [1.68, 12.63, 25.77], [3.2, 13.6, 27.11], [2.9, 7.36, 26.56], [5.83, 8.49, 26.86], [4.35, 9.53, 28.11], [1.36, 10.69, 28.42], [2.91, 12.81, 50.37], [3.7, 1.7, 50.37], [5.58, 1.69, 49.05], [1.03, 12.81, 49.05], [4.08, 12.81, 49.19], [2.52, 1.69, 49.18], [5.2, 14.14, 49.23], [1.41, 0.37, 49.23], [5.2, 11.49, 49.23], [1.41, 10.43, 49.23], [3.59, 1.69, 47.8], [3.02, 12.81, 47.81], [6.08, 1.69, 46.88], [0.53, 12.81, 46.88], [2.52, 12.81, 45.58], [4.08, 1.7, 45.58], [1.01, 1.7, 45.57], [5.59, 12.81, 45.57], [2.07, 10.44, 45.56], [4.54, 11.48, 45.56], [2.07, 0.36, 45.56], [4.53, 14.15, 45.56], [0.52, 12.82, 44.27], [6.09, 9.11, 44.27], [3.0, 12.81, 43.32], [3.61, 1.7, 43.32], [5.61, 1.69, 42.0], [0.99, 12.81, 42.0], [4.09, 12.81, 42.0], [2.51, 1.7, 42.0], [5.16, 14.15, 42.0], [1.45, 0.36, 42.0], [5.16, 11.48, 42.0], [1.44, 10.44, 42.0], [3.61, 1.7, 40.69], [3.0, 12.81, 40.69], [6.09, 1.69, 39.73], [0.52, 12.82, 39.73], [2.52, 12.81, 38.41], [4.08, 1.7, 38.41], [1.0, 1.7, 38.41], [5.61, 12.82, 38.41], [2.07, 10.44, 38.42], [4.54, 11.48, 38.41], [2.07, 0.36, 38.41], [4.53, 14.14, 38.41], [0.52, 12.82, 37.1], [6.09, 9.11, 37.1], [3.0, 12.81, 36.14], [3.61, 1.7, 36.14], [5.6, 1.69, 34.9], [0.99, 12.81, 34.91], [4.1, 12.81, 34.85], [2.49, 1.69, 34.85], [5.16, 14.14, 34.83], [1.44, 0.35, 34.83], [5.16, 11.48, 34.84], [1.45, 10.45, 34.84], [3.6, 1.69, 33.53], [2.97, 12.81, 33.53], [6.01, 1.64, 32.57], [0.48, 12.81, 32.54], [2.53, 12.83, 31.43], [3.96, 1.67, 31.34], [0.89, 1.66, 31.25], [5.62, 12.81, 31.19], [2.18, 10.43, 31.1], [4.58, 11.47, 31.17], [1.98, 0.32, 31.27], [4.48, 14.11, 31.12], [0.63, 12.82, 29.92], [0.14, 8.94, 30.11], [2.91, 5.4, 50.37], [3.7, 9.11, 50.37], [5.58, 9.1, 49.05], [1.03, 5.4, 49.05], [4.08, 5.4, 49.19], [2.52, 9.1, 49.18], [5.2, 6.72, 49.23], [1.41, 7.78, 49.23], [5.2, 4.07, 49.23], [1.41, 3.02, 49.23], [3.59, 9.1, 47.8], [3.02, 5.4, 47.81], [6.08, 9.1, 46.88], [0.53, 5.4, 46.88], [2.52, 5.4, 45.58], [4.08, 9.11, 45.58], [1.01, 9.11, 45.57], [5.59, 5.4, 45.57], [2.07, 3.03, 45.56], [4.54, 4.07, 45.56], [2.07, 7.77, 45.56], [4.53, 6.74, 45.56], [0.52, 5.4, 44.27], [6.09, 1.7, 44.27], [3.0, 5.4, 43.32], [3.61, 9.11, 43.32], [5.61, 9.11, 42.0], [0.99, 5.4, 42.0], [4.09, 5.4, 42.0], [2.51, 9.11, 42.0], [5.16, 6.73, 42.0], [1.45, 7.78, 42.0], [5.16, 4.07, 42.0], [1.44, 3.03, 42.0], [3.61, 9.11, 40.69], [3.0, 5.4, 40.69], [6.09, 9.1, 39.73], [0.52, 5.41, 39.73], [2.52, 5.4, 38.41], [4.08, 9.11, 38.41], [1.0, 9.11, 38.41], [5.61, 5.4, 38.41], [2.07, 3.03, 38.42], [4.54, 4.07, 38.41], [2.07, 7.78, 38.41], [4.53, 6.73, 38.41], [0.52, 5.4, 37.1], [6.09, 1.7, 37.1], [3.0, 5.4, 36.14], [3.61, 9.11, 36.14], [5.62, 9.11, 34.91], [1.0, 5.4, 34.92], [4.12, 5.4, 34.86], [2.52, 9.12, 34.83], [5.17, 6.73, 34.84], [1.47, 7.78, 34.82], [5.17, 4.06, 34.86], [1.43, 3.02, 34.83], [3.62, 9.15, 33.5], [3.0, 5.37, 33.54], [6.14, 9.13, 32.65], [0.47, 5.37, 32.63], [2.48, 5.36, 31.45], [4.26, 9.06, 31.3], [1.15, 9.04, 31.41], [5.61, 5.38, 31.28], [1.94, 3.02, 31.4], [4.48, 4.06, 31.06], [2.22, 7.71, 31.39], [4.56, 6.72, 31.22], [0.58, 5.35, 30.04], [5.85, 1.62, 30.01]], "relaxed_positions_A": [[1.75, 3.88, 7.23], [4.83, 5.07, 7.3], [6.15, 6.25, 8.63], [0.04, 14.69, 8.86], [3.07, 1.13, 8.58], [1.71, 2.29, 9.97], [4.76, 3.57, 10.18], [0.05, 7.35, 11.73], [3.23, 5.96, 11.83], [4.6, 4.86, 13.18], [1.55, 3.71, 13.24], [4.6, 2.55, 13.3], [3.22, 1.43, 14.63], [0.05, 0.08, 14.72], [4.69, 3.78, 16.32], [1.68, 5.14, 16.4], [3.05, 6.26, 17.74], [3.1, 0.0, 17.79], [6.15, 1.15, 17.85], [4.77, 2.27, 19.19], [1.6, 3.63, 19.27], [3.15, 7.33, 20.87], [0.13, 5.98, 20.95], [1.51, 4.86, 22.29], [4.64, 3.71, 22.35], [1.51, 2.55, 22.4], [0.17, 1.41, 23.74], [3.17, 0.03, 23.97], [1.67, 3.64, 25.45], [4.75, 5.03, 25.38], [6.02, 6.25, 26.73], [0.32, 14.72, 27.86], [3.44, 1.09, 26.94], [2.47, 2.32, 28.47], [5.36, 3.64, 28.32], [4.85, 11.29, 7.23], [1.73, 12.48, 7.3], [3.05, 13.66, 8.63], [3.13, 7.27, 8.86], [6.16, 8.54, 8.58], [4.8, 9.7, 9.97], [1.67, 10.98, 10.18], [3.15, 14.76, 11.73], [0.14, 13.37, 11.83], [1.51, 12.27, 13.18], [4.64, 11.12, 13.24], [1.51, 9.96, 13.3], [0.13, 8.85, 14.63], [3.15, 7.49, 14.72], [1.6, 11.2, 16.32], [4.77, 12.55, 16.4], [6.15, 13.67, 17.74], [0.0, 7.41, 17.79], [3.05, 8.57, 17.85], [1.68, 9.68, 19.19], [4.69, 11.04, 19.27], [0.05, 14.75, 20.87], [3.22, 13.39, 20.95], [4.6, 12.27, 22.29], [1.55, 11.12, 22.35], [4.6, 9.96, 22.4], [3.16, 8.87, 23.7], [-0.01, 7.48, 23.77], [4.66, 11.24, 25.46], [1.74, 12.63, 25.82], [3.24, 13.63, 27.18], [2.9, 7.33, 26.52], [5.83, 8.47, 26.88], [4.29, 9.49, 28.14], [1.35, 10.68, 28.38], [2.9, 12.81, 50.4], [3.69, 1.7, 50.4], [5.57, 1.7, 49.08], [1.02, 12.81, 49.08], [4.07, 12.82, 49.22], [2.51, 1.7, 49.22], [5.19, 14.14, 49.26], [1.4, 0.37, 49.26], [5.19, 11.49, 49.26], [1.4, 10.43, 49.26], [3.58, 1.7, 47.84], [3.01, 12.82, 47.84], [6.07, 1.7, 46.91], [0.51, 12.82, 46.91], [2.51, 12.82, 45.62], [4.07, 1.7, 45.61], [1.0, 1.7, 45.6], [5.58, 12.82, 45.6], [2.06, 10.45, 45.59], [4.53, 11.48, 45.59], [2.06, 0.37, 45.59], [4.52, 14.15, 45.59], [0.5, 12.82, 44.31], [6.08, 9.11, 44.31], [2.99, 12.82, 43.35], [3.6, 1.71, 43.35], [5.6, 1.7, 42.04], [0.98, 12.82, 42.04], [4.08, 12.82, 42.04], [2.5, 1.7, 42.04], [5.15, 14.15, 42.04], [1.44, 0.37, 42.04], [5.15, 11.49, 42.03], [1.43, 10.44, 42.04], [3.6, 1.7, 40.72], [2.99, 12.82, 40.72], [6.08, 1.7, 39.76], [0.5, 12.82, 39.76], [2.51, 12.82, 38.45], [4.07, 1.7, 38.45], [0.99, 1.7, 38.45], [5.59, 12.82, 38.45], [2.05, 10.45, 38.45], [4.53, 11.49, 38.45], [2.06, 0.37, 38.44], [4.52, 14.15, 38.45], [0.5, 12.82, 37.13], [6.08, 9.11, 37.13], [2.99, 12.82, 36.17], [3.6, 1.71, 36.18], [5.59, 1.7, 34.86], [0.98, 12.82, 34.87], [4.08, 12.81, 34.87], [2.49, 1.7, 34.87], [5.14, 14.15, 34.86], [1.43, 0.36, 34.86], [5.15, 11.49, 34.87], [1.45, 10.46, 34.86], [3.57, 1.7, 33.55], [2.98, 12.81, 33.54], [5.99, 1.65, 32.56], [0.49, 12.82, 32.55], [2.54, 12.83, 31.36], [3.94, 1.66, 31.28], [0.88, 1.67, 31.24], [5.63, 12.83, 31.2], [2.18, 10.43, 31.09], [4.59, 11.49, 31.18], [1.96, 0.32, 31.29], [4.49, 14.13, 31.15], [0.61, 12.83, 29.91], [0.17, 8.92, 30.07], [2.9, 5.4, 50.4], [3.69, 9.11, 50.4], [5.57, 9.11, 49.08], [1.02, 5.4, 49.08], [4.07, 5.41, 49.22], [2.51, 9.11, 49.22], [5.19, 6.73, 49.26], [1.4, 7.79, 49.26], [5.19, 4.08, 49.26], [1.4, 3.02, 49.26], [3.58, 9.11, 47.84], [3.01, 5.41, 47.84], [6.07, 9.11, 46.91], [0.51, 5.41, 46.91], [2.51, 5.41, 45.62], [4.07, 9.11, 45.61], [1.0, 9.11, 45.6], [5.58, 5.41, 45.6], [2.06, 3.04, 45.59], [4.53, 4.07, 45.59], [2.06, 7.78, 45.59], [4.52, 6.74, 45.59], [0.5, 5.41, 44.31], [6.08, 1.7, 44.31], [2.99, 5.4, 43.35], [3.6, 9.12, 43.35], [5.6, 9.11, 42.04], [0.98, 5.41, 42.04], [4.08, 5.41, 42.04], [2.5, 9.12, 42.04], [5.15, 6.74, 42.04], [1.44, 7.78, 42.04], [5.15, 4.08, 42.03], [1.43, 3.03, 42.04], [3.6, 9.12, 40.72], [2.99, 5.41, 40.72], [6.08, 9.11, 39.76], [0.5, 5.41, 39.76], [2.51, 5.41, 38.45], [4.07, 9.11, 38.45], [0.99, 9.11, 38.45], [5.59, 5.41, 38.45], [2.05, 3.03, 38.45], [4.53, 4.08, 38.45], [2.06, 7.78, 38.44], [4.52, 6.74, 38.45], [0.5, 5.41, 37.13], [6.08, 1.7, 37.13], [2.99, 5.4, 36.17], [3.6, 9.12, 36.18], [5.61, 9.12, 34.87], [0.99, 5.41, 34.89], [4.09, 5.4, 34.88], [2.52, 9.12, 34.85], [5.15, 6.74, 34.87], [1.46, 7.78, 34.84], [5.15, 4.07, 34.89], [1.42, 3.04, 34.86], [3.6, 9.16, 33.52], [3.0, 5.38, 33.55], [6.13, 9.14, 32.63], [0.47, 5.39, 32.63], [2.5, 5.36, 31.39], [4.26, 9.07, 31.19], [1.15, 9.05, 31.4], [5.62, 5.38, 31.26], [1.92, 3.02, 31.42], [4.49, 4.05, 31.07], [2.22, 7.71, 31.39], [4.56, 6.71, 31.16], [0.59, 5.33, 30.02], [5.85, 1.62, 29.99]], "largest_force_eV_per_A": 0.06}, "notes_on_the_results": {"warnings": ["The slab of Ba₃P₄ carries a field, by which its levels are put 0.24 eV higher at the interface than in its middle. The values are less sure for that.", "In r²SCAN's narrower gaps the two crystals' bands overlap, so charge that passes between them may make the offsets too small."]}, "run_times": ["structure search with the learned potential PET-MAD and D3 (214 atoms): 525 s on 16 vCPUs (AMD EPYC).", "r²SCAN+rVV10 potentials and edges of a bulk crystal in our DFT code (14 atoms): 18 s on 16 vCPUs (Intel Xeon).", "HSE06 band edges of a bulk crystal in our DFT code (14 atoms): 19 s on 16 vCPUs (AMD EPYC).", "r²SCAN+rVV10 potentials and edges of a bulk crystal in our DFT code (12 atoms): 6 s on 16 vCPUs (AMD EPYC).", "HSE06 band edges of a bulk crystal in our DFT code (12 atoms): 31 s on 16 vCPUs (AMD EPYC).", "r²SCAN+rVV10 relaxation of a slab in our DFT code, 2 runs (144 to 214 atoms): 2,394 to 12,385 s each on 16 vCPUs (Intel Xeon).", "r²SCAN+rVV10 single point of a slab in our DFT code, 2 runs (144 to 214 atoms): 340 to 3,590 s each on 16 vCPUs (AMD EPYC, Intel Xeon).", "r²SCAN+rVV10 relaxation of a slab in our DFT code (70 atoms): 105 s on 16 vCPUs (Intel Xeon).", "r²SCAN+rVV10 single point of a slab in our DFT code (70 atoms): 73 s on 16 vCPUs (AMD EPYC)."]}